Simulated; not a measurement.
{"formula": "Ca4Pd3", "space_group": "C2/c", "property": "Bader charges", "method": {"name": "r²SCAN, with Bader's analysis of the density", "program": "our DFT code", "known_error": "In our tests on over 100 crystals, our DFT code's and VASP's mean charges of an element differed by 0.01 e in the median, and by about 0.3 e at most, in perchlorates, where our DFT code's match a calculation with all the electrons."}, "notes": ["Sites are numbered by element in the order of the structure's list, and are given only where an element's atoms differ by 0.05 e or more.", "A Bader charge is not an oxidation state: in a salt it's usually smaller, and in an alloy it also counts how the atoms share the space.", "Our own script averages the atoms' charges, and gives any maximum of the density on a bond between two like atoms of a non-metal or metalloid to those atoms.", "Electrons between the atoms, as in an electride, count as an atom's unless the density has a maximum there."], "structure": {"cell": {"a": 9.154, "b": 7.235, "c": 10.86, "beta": 96.89}, "sites": [["Ca", "8f", 0.04, 0.2415, 0.4796], ["Ca", "8f", 0.2101, 0.3932, 0.7846], ["Pd", "4e", 0, 0.9346, 0.25], ["Pd", "8f", 0.2398, 0.0675, 0.9452]], "relaxed_in": "r²SCAN", "starting_structure": "a guess, made by putting other elements into another crystal's structure, and relaxing or resizing it with learned potentials"}, "values": {"mean_charges_e": {"Ca": 1.29, "Pd": -1.72}, "charges_of_unlike_sites_e": {"Ca1": 1.32, "Ca2": 1.26, "Pd1": -1.61, "Pd2": -1.77}, "mean_basin_volumes_Å3": {"Ca": 16.4, "Pd": 37.6}}, "ground_state": {"method": "r²SCAN", "program": "our DFT code", "energy_above_hull_meV_per_atom": 6, "magnetic_order": "none"}, "notes_on_the_results": {"notes": ["The remaining notes are on the crystal's structure and ground state.", "An estimate puts this formula's other structure higher. It rests on a stored DFT result in ABINIT's r²SCAN, shifted by a fit to the scale of our DFT code's r²SCAN. Only the shift depends on a structure that a learned potential relaxed."]}, "run_times": {"this_property": ["Our DFT code, r²SCAN single point with Bader charges (14 atoms, 300 k-points): 23 s on 16 vCPUs (AMD EPYC)."]}}